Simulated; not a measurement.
{"reaction": "Rh(Me-amd)(CO)2 + Al(CH3)3 → Rh(CH3)(CO)2 + Al(Me-amd)(CH3)2", "what": "Exchange of ligands in the gas: Me-amd on Rh changes places with CH3 on the Al of Al(CH3)3.", "abbreviations": {"Me-amd": "N,N'-dimethylacetamidinate, C4H9N2"}, "about": "One reaction of two uncharged molecules in the gas. The first is a precursor for atomic layer or chemical vapour deposition, a fragment of one or the product of its earlier exchanges, and the other a co-reactant, etchant, by-product or radical that it may meet. Such reactions run where doses overlap, and are only analogues of those on a surface. The reaction was listed by rule, so the same pair may react faster in another way, and its molecules may never have been made. Each is taken as a monomer, though some, such as BH3 and many of Al's, dimerise. Formulas show which atoms are joined, and no multiple bonds.", "method": {"program": "PySCF 2.15.1, in Gaussian basis sets with density fitting. Elements beyond Kr have scalar-relativistic core potentials, and lighter ones no relativity.", "search": "The learned potential OrbMol-v2 searched each molecule's shapes, conformers and spins. It sought the path from random guesses with the bonds half made, and by drawing the free molecules together, and followed each saddle down on both sides. Isomers of one complex are taken to interconvert freely.", "structures": "The lowest few forms of each molecule and the lowest path's saddles were relaxed in ωB97X-D3(BJ), in def2-TZVP with def2-SVP on C and H. So were that path's intermediates, and the reactants' complex and the deepest one where the potential binds them by over 34 kJ/mol, in one whole spin. That functional also gave the harmonic vibrations (by finite differences), the dipoles, the Mayer bond orders and the Hirshfeld charges, whose free atoms are spherical, spin-restricted Hartree–Fock ones.", "energies": "Single points on those structures in def2-TZVPD, with no counterpoise correction. ωB97M-V is the main method, and each molecule has the spin that is lowest in it. Open shells are unrestricted, and so is a singlet saddle, pair's complex or molecule with a partly filled d shell, where ωB97X-D3(BJ) finds that lower. Those states were tested for stability only in that functional, from which the others start. The d⁰ molecules of Cr, Ru and Os were tested too, unless a doubt says otherwise, but are taken as open shells only where all four functionals prefer that by 8 kJ/mol or more, since exact exchange favours it. Other singlet molecules are restricted and untested. r²SCAN has no exact exchange, and usually puts barriers too low. Spin–orbit coupling is left out, but for the levels of free O, OH and halogen atoms, which are from separate first-order PBE0 runs in our DFT code.", "thermal_terms": "Ideal gases at 1 bar, of rigid rotors with unscaled harmonic vibrations, each in one conformer. The entropy of modes under about 100 cm⁻¹ is damped by Grimme's formula. All the methods share these terms.", "rates": "Transition-state theory from the free reactants over each saddle, with Eckart's tunnelling. That is in series with their meeting, as hard spheres 5 Å across, and with the products' parting, by detailed balance with such a meeting (or for a single product, with its falling apart at kT/h). They're forward rates, in the limit of high pressure, with any complex in a steady state. An error of 10 kJ/mol changes one eightfold at 300 °C. The shared entropies' error can be tenfold too, and isn't in the spread."}, "known_errors": ["Against measurements on small molecules, ωB97M-V missed three of our five marks. Its reaction enthalpies are off by 7 kJ/mol on average (8%) in 27 cases with no transition metal, which passed, and by 20 (24%) in 14 with one, which missed. Its 16 rates of abstraction are off threefold on average, which passed. Its 12 other rates are off twentyfold, and their changes between like cases by 106%, which missed. The worst are its only two of transition metals: Ti(NMe2)4 with NH3 is ten million times too slow, for no known reason, and Fe(CO)4 with H2, which changes spin, 20,000 times too fast. Its 20 activation energies are off by 7 kJ/mol (42%), which missed. In that order CCSD(T), which lacks that Ti case, is off by 6%, 16%, elevenfold, eightfold and 21%. Four more cases have no calculated rate. Nearly all the rates are of silanes and germanes, and none is of Mo, W, Ru, Rh or Ir, nor of an exchange between centres, a silylation, an addition to an oxo or a transfer of O.", "In 47 random cases with a rate, most of them small, a separate search from other random starts gave one over ten times higher in 1 (2%), by 300,000 times, and over ten times lower in 2.", "DFT refines only the potential's lowest saddle for a stage, unless that fails. "], "molecules": {"Rh(Me-amd)(CO)2": {"spin": "singlet", "reacting_bonds": ["Rh–N 2.07 Å, order 0.47; summed over that group's 2 donor atoms, 0.93"], "charges_e": ["Rh +0.22"], "dipole_D": 3.68, "symmetry_number": 1}, "Al(CH3)3": {"spin": "singlet", "reacting_bonds": ["Al–C 1.96 Å, order 1.05"], "dipole_D": 0.01, "symmetry_number": 6}, "Rh(CH3)(CO)2": {"spin": "singlet", "reacting_bonds": ["Rh–C 2.04 Å, order 0.86"], "charges_e": ["Rh +0.23"], "dipole_D": 1.85, "symmetry_number": 1}, "Al(Me-amd)(CH3)2": {"spin": "singlet", "reacting_bonds": ["Al–N 1.94 Å, order 0.64; summed over that group's 2 donor atoms, 1.28"], "charges_e": ["Al +0.49"], "dipole_D": 4.05, "symmetry_number": 2}}, "reaction_enthalpy_at_298_K_kJ_mol": {"ωB97M-V": -8.2, "PW6B95-D3(BJ)": -11.5, "PBE0-D3(BJ)": -7.6, "r²SCAN-D4": -1.9, "range": "9.6 kJ/mol, of values near zero", "signs": "too near zero to tell"}, "of_which_zero_point_kJ_mol": 0.2, "reaction_entropy_at_298_K_J_mol_K": 12.6, "ωB97M-V_reaction_free_energy_at_1_bar_kJ_mol": {"100 °C": -13.2, "200 °C": -14.9, "300 °C": -16.7, "400 °C": -18.5}, "paths": [{"whole_spin": "singlet", "tries": 192, "path": "The lowest found. A lower one may exist.", "stages": [{"saddle_between": "the reactants' complex and an intermediate with both the old and the new bonds, by descents on the potential, whose saddle is like this one", "imaginary_mode_cm-1": "102i", "enthalpy_over_the_free_reactants_at_298_K_kJ_mol": {"ωB97M-V": -58.3, "PW6B95-D3(BJ)": -53.1, "PBE0-D3(BJ)": -51.7, "r²SCAN-D4": -53.8, "range": "6.6 kJ/mol, 12% of their mean size", "signs": "agree"}, "of_which_zero_point_kJ_mol": 7.8, "entropy_at_298_K_J_mol_K": -206.5, "parting": ["Rh–N 2.10 Å, order 0.30; summed over that group's 2 donor atoms, 0.54", "Al–C 2.06 Å, order 0.79"], "forming": ["Rh–C 2.50 Å, order 0.33", "Al–N 1.99 Å, order 0.46"], "charge_on_the_first_reactants_atoms_e": 0.25, "structure_Å": "Rh 0.00 0.00 0.00; C 2.06 -0.16 2.43; H 2.86 -0.33 1.70; H 2.49 0.42 3.26; H 1.72 -1.14 2.80; N 0.98 0.58 1.77; C -0.19 0.85 2.51; C -0.11 1.00 4.00; H 0.67 1.73 4.26; H 0.16 0.04 4.46; H -1.07 1.33 4.42; N -1.21 0.98 1.76; C -2.52 1.35 2.27; H -2.97 0.53 2.86; H -2.49 2.25 2.89; H -3.19 1.55 1.42; C -1.00 -0.38 -1.53; O -1.62 -0.58 -2.47; C 0.83 -1.64 -0.13; O 1.39 -2.64 -0.18; Al 1.51 2.19 0.72; C 0.20 2.34 -0.87; H 0.59 3.38 -0.88; H 0.45 1.96 -1.87; H -0.88 2.48 -0.78; C 1.17 3.71 1.93; H 1.76 3.66 2.86; H 0.10 3.81 2.22; H 1.44 4.67 1.45; C 3.35 1.89 0.09; H 3.46 0.93 -0.45; H 3.65 2.68 -0.62; H 4.09 1.90 0.90"}, {"no_saddle_in_DFT": "The potential has one between an intermediate with both the old and the new bonds and the products' complex. DFT converged no saddle from it.", "electronic_energy_of_the_potentials_saddle_over_the_free_reactants_kJ_mol": {"ωB97M-V": -151.1, "PW6B95-D3(BJ)": -151.2, "PBE0-D3(BJ)": -148.0, "r²SCAN-D4": -146.6, "range": "4.6 kJ/mol, 3% of their mean size", "signs": "agree"}}], "lowest_complexes_found": [{"what": "the products' complex", "enthalpy_over_the_free_reactants_at_298_K_kJ_mol": {"ωB97M-V": -153.4, "PW6B95-D3(BJ)": -149.5, "PBE0-D3(BJ)": -151.9, "r²SCAN-D4": -155.8, "range": "6.3 kJ/mol, 4% of their mean size", "signs": "agree"}, "entropy_at_298_K_J_mol_K": -200.1, "parting": ["Rh–N 2.08 Å, order 0.40", "Al–C 3.05 Å, order 0.05"], "forming": ["Rh–C 2.08 Å, order 0.95", "Al–N 1.91 Å, order 0.69"], "other_bonds_between_the_two": ["Rh–Al 2.46 Å, order 0.45"], "charge_on_the_first_reactants_atoms_e": 0.25}, {"what": "the reactants' complex", "enthalpy_over_the_free_reactants_at_298_K_kJ_mol": {"ωB97M-V": -102.4, "PW6B95-D3(BJ)": -98.0, "PBE0-D3(BJ)": -94.3, "r²SCAN-D4": -92.1, "range": "10.3 kJ/mol, 11% of their mean size", "signs": "agree"}, "entropy_at_298_K_J_mol_K": -197.1, "parting": ["Rh–N 2.07 Å, order 0.38; summed over that group's 2 donor atoms, 0.73", "Al–C 1.98 Å, order 1.04"], "forming": ["Rh–C 3.51 Å, order 0.00", "Al–N 2.06 Å, order 0.38"], "charge_on_the_first_reactants_atoms_e": 0.37}]}], "rates": {"°C": [100, 200, 300, 400], "log10_rate_constant_cm3_per_molecule_and_s": {"ωB97M-V": [-9.6, -10.5, -11.3, -11.9], "PW6B95-D3(BJ)": [-9.9, -11.0, -11.8, -12.3], "PBE0-D3(BJ)": [-10.1, -11.2, -11.9, -12.4], "r²SCAN-D4": [-9.9, -10.9, -11.7, -12.2], "range": [0.5, 0.7, 0.6, 0.5]}, "ωB97M-V_log10_chance_per_collision": [-0.1, -1.0, -1.9, -2.5], "ωB97M-V_limited_at_300_°C_by": "a saddle", "ωB97M-V_tunnelling_factor_at_the_highest_saddle": [1.0, 1.0, 1.0, 1.0]}, "doubts": ["Some of these results are doubtful; see the notes after them."], "notes_on_the_results": {"doubts": ["A stage of the singlet path has no saddle in DFT, and its rate takes that stage to be no bottleneck.", "Its highest saddle lies below the free reactants in electronic energy, where transition-state theory overstates the rate. No barrier was sought on the way into the complex before it.", "At 100 °C and 1 bar a complex's free energy in ωB97M-V is 66 kJ/mol under both the free reactants' and the products'. So once collisions have cooled it the pair can be held there, and the products may come far more slowly than this rate, which counts only free reactants."]}, "run_times": ["search over shapes, conformers and spins, with the learned potential OrbMol-v2, 4 runs (9 to 24 atoms): 26 to 113 s each on 4 vCPUs (AMD EPYC, Intel Xeon).", "ωB97X-D3(BJ) relaxations and vibrations, and single points in four functionals, in PySCF (20 atoms): 1,319 s on 16 vCPUs (AMD EPYC).", "ωB97X-D3(BJ) relaxations and vibrations, and single points in four functionals, in PySCF (13 atoms): 320 s on 4 vCPUs (AMD EPYC).", "ωB97X-D3(BJ) relaxations and vibrations, and single points in four functionals, in PySCF, 2 runs (9 to 24 atoms): 251 to 1,838 s each on 8 vCPUs (AMD EPYC).", "search for a reaction's path, with the learned potential OrbMol-v2, 3 runs (33 atoms): 1,257 to 3,704 s each on 16 vCPUs (AMD EPYC, Intel Xeon).", "ωB97X-D3(BJ) saddle search and vibrations, and single points in four functionals, in PySCF, 2 runs (33 atoms): 7,237 to 56,353 s each on 16 vCPUs (AMD EPYC).", "ωB97X-D3(BJ) relaxation of a complex, its vibrations, and single points in four functionals, in PySCF, 3 runs (33 atoms): 5,906 to 8,698 s each on 16 vCPUs (AMD EPYC)."]}